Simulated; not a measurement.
{"series": "Bi clusters on Ta(110)", "what_changes": "the number of atoms", "about": "These values are gathered from the members' own records, and the series may have further members that aren't given here. A pair of members is compared in the methods that have both. The methods disagree on it if two put it in opposite orders, each by more than any stated margin, and it's otherwise too close to tell if one is within that margin. Signs are counted likewise. A percentage is null where the mean size is within the margin. Agreement between methods doesn't show that they're right.", "quantities": [{"quantity": "binding of the last atom, against a lone adatom, in eV", "methods_and_checks": ["Slab DFT in our DFT code, on the lowest flat and heaped clusters that a search with learned potentials and DFT found. Each semilocal method relaxed those, and any hybrid's or VASP's values are single points. A positive binding is a gain. One that breaks or much stretches a bond of the slab counts as reacted, and is used only where no other was found, or where most clusters react. A cluster is heaped if an atom sits on top of others, or stands over 1.2 Å above one and clearly further from the slab, so an upright one counts. Any other is called flat, and can be tilted, puckered or even three-dimensional. Either may be a saddle. This method missed our own marks against measurements. In r²SCAN+rVV10, dimers' binding on metals had a median error of 47% (0.09 eV; always guessing the measured median gives 34%), too strong in 6 of 14, with the right sign in 10 of 11 changes over 0.1 eV. Lone atoms' binding, nearly all on metals, had a median error of 26% (0.53 eV; always guessing the measured median gives 15%), too strong in 21 of 26, with the right sign in 48 of 62 changes over 0.1 eV. Whether the flat cluster of six is the lower gave the observed wetting in 50 of 59 pairs, and wrongly said 'wets' in 9 and 'does not wet' in 0, while guessing that metals alone are wetted gets 50. No nitride, silica or passivated face was among these. The search can miss a form's lowest cluster, and the slab, its mesh or a sheet's cell can be too small. A search of twice the effort from another seed, on 25 random pairs whose surface mostly stays intact, ended over 0.1 eV lower for 8 of 129 structures and as much higher for 1 (by at most 1.2 eV, or 11% of that one's binding against free atoms). It found 6 forms that the first hadn't, and missed 3. With a denser mesh (and a metal one layer thicker) or a wider sheet, the binding per atom of 12 clusters of four against free atoms moved by at most 0.09 eV (2%). Heaped less flat moved by at most 0.11 eV (10% of its mean size), but for one case whose new search missed the lowest heap, by 2.0 eV."], "members": [{"member": "2 atoms", "r²SCAN+rVV10": 0.06, "RPBE": 0.03, "PBEsol": 0.11}, {"member": "3 atoms", "r²SCAN+rVV10": 0.1, "RPBE": 0.05, "PBEsol": 0.13}, {"member": "4 atoms", "r²SCAN+rVV10": 0.07, "RPBE": 0.03, "PBEsol": 0.09}, {"member": "5 atoms", "note": "Its own record lists doubts.", "r²SCAN+rVV10": -0.03, "RPBE": -0.08, "PBEsol": -0.01}, {"member": "6 atoms", "note": "Its own record lists doubts.", "r²SCAN+rVV10": -0.14, "RPBE": -0.19, "PBEsol": -0.05}], "agreement": {"margin": 0.05, "all methods": {"on_each_member's_sign": {"agree": 0, "disagree": 0, "too_close_to_tell": 5}, "on_each_pair's_order": {"agree": 6, "disagree": 0, "too_close_to_tell": 4}}, "RPBE against r²SCAN+rVV10": {"on_each_member's_sign": {"agree": 1, "disagree": 0, "too_close_to_tell": 4}, "on_each_pair's_order": {"agree": 7, "disagree": 0, "too_close_to_tell": 3}, "mean_difference": -0.044, "mean_absolute_difference_as_percent_of_the_mean_size": 55.0, "mean_absolute_difference_in_changes_between_members_as_percent_of_their_mean_size": 8.6}, "PBEsol against r²SCAN+rVV10": {"on_each_member's_sign": {"agree": 3, "disagree": 0, "too_close_to_tell": 2}, "on_each_pair's_order": {"agree": 6, "disagree": 0, "too_close_to_tell": 4}, "mean_difference": 0.042, "mean_absolute_difference_as_percent_of_the_mean_size": 52.5, "mean_absolute_difference_in_changes_between_members_as_percent_of_their_mean_size": 29.3}}}, {"quantity": "heaped less flat, for the whole cluster (positive if flat is lower), in eV", "methods_and_checks": ["Slab DFT in our DFT code, on the lowest flat and heaped clusters that a search with learned potentials and DFT found. Each semilocal method relaxed those, and any hybrid's or VASP's values are single points. A positive binding is a gain. One that breaks or much stretches a bond of the slab counts as reacted, and is used only where no other was found, or where most clusters react. A cluster is heaped if an atom sits on top of others, or stands over 1.2 Å above one and clearly further from the slab, so an upright one counts. Any other is called flat, and can be tilted, puckered or even three-dimensional. Either may be a saddle. This method missed our own marks against measurements. In r²SCAN+rVV10, dimers' binding on metals had a median error of 47% (0.09 eV; always guessing the measured median gives 34%), too strong in 6 of 14, with the right sign in 10 of 11 changes over 0.1 eV. Lone atoms' binding, nearly all on metals, had a median error of 26% (0.53 eV; always guessing the measured median gives 15%), too strong in 21 of 26, with the right sign in 48 of 62 changes over 0.1 eV. Whether the flat cluster of six is the lower gave the observed wetting in 50 of 59 pairs, and wrongly said 'wets' in 9 and 'does not wet' in 0, while guessing that metals alone are wetted gets 50. No nitride, silica or passivated face was among these. The search can miss a form's lowest cluster, and the slab, its mesh or a sheet's cell can be too small. A search of twice the effort from another seed, on 25 random pairs whose surface mostly stays intact, ended over 0.1 eV lower for 8 of 129 structures and as much higher for 1 (by at most 1.2 eV, or 11% of that one's binding against free atoms). It found 6 forms that the first hadn't, and missed 3. With a denser mesh (and a metal one layer thicker) or a wider sheet, the binding per atom of 12 clusters of four against free atoms moved by at most 0.09 eV (2%). Heaped less flat moved by at most 0.11 eV (10% of its mean size), but for one case whose new search missed the lowest heap, by 2.0 eV."], "members": [{"member": "4 atoms", "r²SCAN+rVV10": 5.23, "RPBE": 4.38, "PBEsol": 4.94}, {"member": "5 atoms", "note": "Its own record lists doubts.", "r²SCAN+rVV10": 5.32, "RPBE": 4.52, "PBEsol": 4.99}, {"member": "6 atoms", "note": "Its own record lists doubts.", "r²SCAN+rVV10": 5.17, "RPBE": 4.34, "PBEsol": 4.88}], "agreement": {"margin": 0.05, "all methods": {"on_each_member's_sign": {"agree": 3, "disagree": 0}, "on_each_pair's_order": {"agree": 1, "disagree": 0, "too_close_to_tell": 2}}, "RPBE against r²SCAN+rVV10": {"on_each_member's_sign": {"agree": 3, "disagree": 0}, "on_each_pair's_order": {"agree": 2, "disagree": 0, "too_close_to_tell": 1}, "mean_difference": -0.827, "mean_absolute_difference_as_percent_of_the_mean_size": 15.8, "mean_absolute_difference_in_changes_between_members_as_percent_of_their_mean_size": 33.3}, "PBEsol against r²SCAN+rVV10": {"on_each_member's_sign": {"agree": 3, "disagree": 0}, "on_each_pair's_order": {"agree": 2, "disagree": 0, "too_close_to_tell": 1}, "mean_difference": -0.303, "mean_absolute_difference_as_percent_of_the_mean_size": 5.8, "mean_absolute_difference_in_changes_between_members_as_percent_of_their_mean_size": 26.7}}}]}